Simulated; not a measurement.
{"formula": "La3SiN3Se2", "space_group": "R-3", "property": "orbital make-up of the electronic states", "method": {"name": "r²SCAN, with Löwdin's projections of the states", "program": "our DFT code", "known_error": "In our tests on 61 crystals, our DFT code and VASP agreed within 0.05 eV on a centre and 1 point on a share nine times in ten, but another choice of orbitals often changes a share by 10 to 60% of itself, and typically moves a centre by 0.1 eV, or by 0.3 for an early metal's d and 0.7 for a metal's p."}, "notes": ["Our DFT code projects the states on free atoms' orbitals, made orthogonal by Löwdin's method, and our own script averages over energy, so counts and shares are approximate.", "A shell's centre is the mean energy of the middle 80% of its filled states, over all its element's atoms, and its marks are the means around their 10% and 90% points. Its count includes its share of the bonds, so a formally empty shell has one too.", "What a shell has below the lowest energy that is counted, as in the 2s bands of N, O and F, is left out, so its count can be short.", "Energies are from the valence-band top, and states are counted down to −12 eV. A shell may have gaps between its marks, so its centre is a mean and needn't be a level. Weight in a distant band can pull a mark far out, and the centre too.", "The shares of the highest filled and the lowest empty state are means over any states that are degenerate with them. Those within 0.3 eV can differ, since a flatter band nearby can outweigh that state.", "The rest of the states lies in shells that aren't named, such as most elements' outer s, or in no orbital, as between the atoms. Most metals' empty p shells aren't projected on, so their neighbours' counts and shares take in part of that weight.", "The d shell of La is wide enough to take in part of the neighbours' states, so its weight in the filled states can be too high.", "The f shell of La is empty in the free atom, so its count is mixed in from other states, and its weight in the filled states depends much on the projection.", "r²SCAN puts the empty f levels of La too low, so their share of the lowest empty states can be too high.", "These states are calculated without spin–orbit coupling, which would split Se 4p.", "The remaining notes are on the crystal's structure and ground state.", "The gap in r²SCAN is typically 20 to 30% too narrow, by our tests."], "structure": {"cell": {"a": 19.208, "c": 10.622}, "sites": [["La", "18f", 0.0139, 0.1473, 0.1169], ["La", "18f", 0.0206, 0.2526, 0.8089], ["La", "18f", 0.0829, 0.8553, 0.5189], ["Si", "18f", 0.0076, 0.0932, 0.7026], ["N", "18f", 0.0073, 0.0914, 0.3292], ["N", "18f", 0.0094, 0.1188, 0.8648], ["N", "18f", 0.0191, 0.1784, 0.6278], ["Se", "18f", 0.042, 0.542, 0.6651], ["Se", "18f", 0.0406, 0.2887, 0.3079]], "relaxed_in": "r²SCAN", "starting_structure": "a guess, made by putting other elements into another crystal's structure, and relaxing or resizing it with learned potentials"}, "values": {"filled_shells": {"La 5d": {"electrons_per_atom": 1.5, "centre_eV": -1.92, "lower_mark_eV": -6.7, "upper_mark_eV": -0.6}, "La 4f": {"electrons_per_atom": 0.2, "centre_eV": -1.0, "lower_mark_eV": -3.6, "upper_mark_eV": -0.1}, "Si 3p": {"electrons_per_atom": 1.1, "centre_eV": -3.76, "lower_mark_eV": -8.1, "upper_mark_eV": -1.9}, "N 2p": {"electrons_per_atom": 4.2, "centre_eV": -1.68, "lower_mark_eV": -4.6, "upper_mark_eV": -0.3}, "Se 4p": {"electrons_per_atom": 4.7, "centre_eV": -1.35, "lower_mark_eV": -2.4, "upper_mark_eV": -0.3}}, "shares_within_0.3_eV_of_the_valence_band_top_percent": {"N 2p": 54, "Se 4p": 30, "La 5d": 6, "La 4f": 5, "the rest": 4}, "shares_within_0.3_eV_of_the_conduction_band_bottom_percent": {"La 5d": 71, "La 4f": 15, "N 2p": 4, "Se 4p": 3, "the rest": 7}, "shares_of_the_highest_filled_state_percent": {"N 2p": 59, "Se 4p": 24, "La 4f": 6, "La 5d": 6, "the rest": 4}, "shares_of_the_lowest_empty_state_percent": {"La 5d": 75, "La 4f": 11, "N 2p": 6, "Se 4p": 4, "the rest": 5}}, "ground_state": {"method": "r²SCAN", "program": "our DFT code", "energy_above_hull_meV_per_atom": 0, "magnetic_order": "none"}, "run_times": {"this_property": ["Our DFT code, r²SCAN single point with density of states (54 atoms, 3×3×3 k-mesh, 7×7×7 k-mesh for the density of states): 10 min on 16 vCPUs (Intel Xeon)."]}}